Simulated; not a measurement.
{"formula": "Ba2Zn3Bi4", "space_group": "Cmce", "property": "plasma frequency and Fermi velocity", "method": {"name": "r²SCAN+rVV10", "program": "The DFT code and BoltzTraP2 26.3.1", "known_error": "In our tests on 28 metals, its plasma frequencies missed the measured ones by 13% in the median and were mostly too high, most of all in the magnets Fe and FeSn, at 1.7 and 2.6 times the measured."}, "notes": ["BoltzTraP2 interpolated the bands from 1326 irreducible k-points. The sums over the Fermi surface are at 300 K, without spin–orbit coupling. The plasma frequency is Drude's, unscreened. All electrons are taken to have one mean free path λ, which isn't calculated. Correlations that make electrons heavier are left out."], "values": {"plasma_frequency_eV": 2.86, "rms_fermi_velocity_1e5_m_per_s": 5.35, "resistivity_times_mean_free_path_1e-16_ohm_m2": 39.1, "lowest_plasma_frequency_eV": 1.21, "highest_plasma_frequency_eV": 4.44, "resistivity_times_mean_free_path_along_best_axis_1e-16_ohm_m2": 19.3, "resistivity_times_mean_free_path_along_worst_axis_1e-16_ohm_m2": 131}, "structure": {"cell": {"a": 6.828, "b": 16.814, "c": 9.014}, "sites": [["Ba", "8f", 0, 0.115, 0.4191], ["Zn", "4a", 0, 0, 0], ["Zn", "8e", 0.25, 0.2783, 0.25], ["Bi", "8e", 0.25, 0.4443, 0.25], ["Bi", "8f", 0, 0.1901, 0.0576]], "relaxed_in": "r²SCAN+rVV10", "starting_structure": "a guess, made by putting other elements into another crystal's structure, and relaxing or resizing it with learned potentials"}, "ground_state": {"method": "r²SCAN+rVV10", "program": "dft", "energy_above_hull_meV_per_atom": 53, "magnetic_order": "none"}, "notes_on_the_results": {"notes": ["The plasma frequency is 4.44 eV along a, 1.84 along c and 1.21 along b, with a root mean square of 2.86. On their own k-mesh, these sums have 0.31 states per eV and atom at the Fermi level.", "The resistivity times λ is 19.3 × 10⁻¹⁶ Ω m² along a, 58.1 along c and 131 along b, with a harmonic mean of 39.1."]}, "run_times": {"this_property": ["r²SCAN+rVV10 single point with band energies, 9 runs (18 atoms, 96 k-points): from 15 s (bands at 83 k-points) to 4.0 min (bands at 1,326 k-points) on 16 vCPUs, summing to 10 min.", "BoltzTraP2, band interpolation and Boltzmann transport, 5 runs (18 atoms, 6 bands): from 2 s (37 irreducible k-points) to 9 s (1,326 irreducible k-points) on 4 vCPUs (Intel Xeon), summing to 21 s.", "Together these used 2.7 vCPU-hours."]}}